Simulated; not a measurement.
{"series": "Tensile strength of grain boundaries of W (bcc) with Ni", "what_changes": "the boundary, and with it the coverage", "about": "These values are gathered from the members' own records, and the series may have further members that aren't given here. A pair of members is compared in the methods that have both. The methods disagree on it if two put it in opposite orders, each by more than any stated margin, and it's otherwise too close to tell if one is within that margin. Signs are counted likewise. A percentage is null where the mean size is within the margin. Agreement between methods doesn't show that they're right.", "quantities": [{"quantity": "the ideal tensile strength, in GPa", "methods_and_checks": ["Plane-wave PAW DFT in VASP 6.6.1 (our patched build, which its runs name), at 0 K, without vibrations or spin–orbit coupling. A periodic bicrystal is stretched along its boundaries' normal, with its width held at the bulk's and no shear strain, and its atoms are relaxed at each step. The strength is the highest normal stress on that path. r²SCAN, PBEsol and RPBE each have a path of their own, on their own lattice and with their own random shaking. The cell is too small for a crack or a dislocation to start locally, so this is an ideal strength, far above a real one. In our tests, other shaking and a finer k-mesh changed 15 strengths of six boundaries by a median 2%, but one by over 10% (Cu with Bi), and moved Cu's stresses before the peak by up to 9% of its strength, and Al's by about 5%. Merely rerunning an Ir boundary that rearranges changed its strength by up to 12%. Doubling the cell's narrow side lowered the strength of Mo's Σ5 (310) by 11%, and made the Σ3 (111) of Mo and W give way sooner too, but didn't change that of NiAl's Σ5 (310). A second code, our DFT code, with the unstretched cell's height and shear relaxed, gave seven r²SCAN strengths from 5% lower to 0.5% higher. This sort passed its lab check, of the sign of a guest's effect in metals, but with no margin. By the median of two or three boundaries, r²SCAN had the right sign for 36 of 37 pairs of guest and metal that mechanical tests find embrittled, and for 4 of 6 that they find strengthened. Three of those six changes are within 2% of zero, and it wrongly has Th weaken Ir by about 30%. Two more pairs had too few values. Most of the measurements are loose, and the strengths' sizes are unchecked."], "members": [{"member": "Σ7 (321)[-111] symmetric tilt boundary, at 2.7 atoms per nm²", "r²SCAN": 32.6, "PBEsol": 33.0, "RPBE": 29.2}, {"member": "Σ9 (114)[1-10] symmetric tilt boundary, at 4.7 atoms per nm²", "r²SCAN": 31.3, "PBEsol": 31.8, "RPBE": 26.5}], "agreement": {"margin": 1.7, "all methods": {"on_each_member's_sign": {"agree": 2, "disagree": 0}, "on_each_pair's_order": {"agree": 0, "disagree": 0, "too_close_to_tell": 1}}, "PBEsol against r²SCAN": {"on_each_member's_sign": {"agree": 2, "disagree": 0}, "on_each_pair's_order": {"agree": 0, "disagree": 0, "too_close_to_tell": 1}, "mean_difference": 0.45, "mean_absolute_difference_as_percent_of_the_mean_size": 1.4, "mean_absolute_difference_in_changes_between_members_as_percent_of_their_mean_size": null}, "RPBE against r²SCAN": {"on_each_member's_sign": {"agree": 2, "disagree": 0}, "on_each_pair's_order": {"agree": 0, "disagree": 0, "too_close_to_tell": 1}, "mean_difference": -4.1, "mean_absolute_difference_as_percent_of_the_mean_size": 12.8, "mean_absolute_difference_in_changes_between_members_as_percent_of_their_mean_size": null}}}, {"quantity": "its change from that of the clean boundary, in per cent", "methods_and_checks": ["Plane-wave PAW DFT in VASP 6.6.1 (our patched build, which its runs name), at 0 K, without vibrations or spin–orbit coupling. A periodic bicrystal is stretched along its boundaries' normal, with its width held at the bulk's and no shear strain, and its atoms are relaxed at each step. The strength is the highest normal stress on that path. r²SCAN, PBEsol and RPBE each have a path of their own, on their own lattice and with their own random shaking. The cell is too small for a crack or a dislocation to start locally, so this is an ideal strength, far above a real one. In our tests, other shaking and a finer k-mesh changed 15 strengths of six boundaries by a median 2%, but one by over 10% (Cu with Bi), and moved Cu's stresses before the peak by up to 9% of its strength, and Al's by about 5%. Merely rerunning an Ir boundary that rearranges changed its strength by up to 12%. Doubling the cell's narrow side lowered the strength of Mo's Σ5 (310) by 11%, and made the Σ3 (111) of Mo and W give way sooner too, but didn't change that of NiAl's Σ5 (310). A second code, our DFT code, with the unstretched cell's height and shear relaxed, gave seven r²SCAN strengths from 5% lower to 0.5% higher. This sort passed its lab check, of the sign of a guest's effect in metals, but with no margin. By the median of two or three boundaries, r²SCAN had the right sign for 36 of 37 pairs of guest and metal that mechanical tests find embrittled, and for 4 of 6 that they find strengthened. Three of those six changes are within 2% of zero, and it wrongly has Th weaken Ir by about 30%. Two more pairs had too few values. Most of the measurements are loose, and the strengths' sizes are unchecked."], "members": [{"member": "Σ7 (321)[-111] symmetric tilt boundary, at 2.7 atoms per nm²", "r²SCAN": -1.2, "PBEsol": -0.1, "RPBE": 1.1}, {"member": "Σ9 (114)[1-10] symmetric tilt boundary, at 4.7 atoms per nm²", "r²SCAN": -8.4, "PBEsol": -11.4, "RPBE": -15.0}], "agreement": {"margin": 10.0, "all methods": {"on_each_member's_sign": {"agree": 0, "disagree": 0, "too_close_to_tell": 2}, "on_each_pair's_order": {"agree": 0, "disagree": 0, "too_close_to_tell": 1}}, "PBEsol against r²SCAN": {"on_each_member's_sign": {"agree": 0, "disagree": 0, "too_close_to_tell": 2}, "on_each_pair's_order": {"agree": 0, "disagree": 0, "too_close_to_tell": 1}, "mean_difference": -0.95, "mean_absolute_difference_as_percent_of_the_mean_size": null, "mean_absolute_difference_in_changes_between_members_as_percent_of_their_mean_size": null}, "RPBE against r²SCAN": {"on_each_member's_sign": {"agree": 0, "disagree": 0, "too_close_to_tell": 2}, "on_each_pair's_order": {"agree": 0, "disagree": 0, "too_close_to_tell": 1}, "mean_difference": -2.15, "mean_absolute_difference_as_percent_of_the_mean_size": null, "mean_absolute_difference_in_changes_between_members_as_percent_of_their_mean_size": null}}}]}